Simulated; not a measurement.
{"formula": "Tl2TeAt4", "space_group": "I4/mmm", "property": "Bader charges", "method": {"name": "r²SCAN+rVV10, with Bader's analysis of the density", "program": "our DFT code", "known_error": "In our tests on over 100 crystals, our DFT code's and VASP's mean charges of an element differed by 0.01 e in the median, and by about 0.3 e at most, in perchlorates, where our DFT code's match a calculation with all the electrons."}, "notes": ["A Bader charge is not an oxidation state: in a salt it's usually smaller, and in an alloy it also counts how the atoms share the space.", "Our own script averages the atoms' charges, and gives any maximum of the density on a bond between two like atoms of a non-metal or metalloid to those atoms.", "The values leave out spin–orbit coupling.", "The remaining notes are on the crystal's structure and ground state.", "Nearly all the compounds of At from which the hull is built are copies of like elements' compounds, so a missing competing phase is likelier than usual.", "Spin–orbit coupling, left out unless a result names it, is strong in At. In our r²SCAN tests it raised four astatides' formation energies by 0.2 eV per At atom, lowered KAtF₄'s by as much, and narrowed the astatides' gaps by up to 0.9 eV.", "Without spin–orbit coupling, a narrow gap in r²SCAN+rVV10 of a compound of Sb, Te, Hg or Tl can be too wide as well as too narrow.", "With spin–orbit coupling a gap in r²SCAN+rVV10 is usually too narrow, so it needn't be nearer the real one than the gap without."], "values": {"mean_charges_e": {"Tl": 0.56, "Te": 0.2, "At": -0.33}, "mean_basin_volumes_Å3": {"Tl": 32.7, "Te": 41.8, "At": 48.8}}, "structure": {"cell": {"a": 8.343, "c": 8.717}, "sites": [["Tl", "4d", 0, 0.5, 0.25], ["Te", "2a", 0, 0, 0], ["At", "8h", 0.2602, 0.2602, 0]], "relaxed_in": "r²SCAN+rVV10", "starting_structure": "a guess, made by putting other elements into another crystal's structure, with its cell estimated from like compounds, by learned potentials and a fit to DFT's volumes"}, "ground_state": {"method": "r²SCAN+rVV10", "program": "our DFT code", "energy_above_hull_meV_per_atom": 49, "magnetic_order": "none"}, "run_times": {"this_property": ["Our DFT code, r²SCAN+rVV10 single point with Bader charges (7 atoms, 5×5×5 k-mesh): 30 s on 4 vCPUs (Intel Xeon)."]}}